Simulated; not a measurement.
{"formula": "Mn3P4", "space_group": "C2/m", "property": "altermagnetism and spin splitting", "method": {"name": "r²SCAN", "program": "dft", "known_error": "Its classing of a given order agreed with a second analysis for all 137 antiferromagnets in our tests, so it is as sure as the calculated order and structure."}, "notes": ["These values belong to the calculated collinear order, which may well not be the real one, and another order would have others.", "The remaining notes are on the crystal's structure and ground state.", "r²SCAN can give a metal moments that are too large, or that the real one lacks, and can choose the wrong order."], "structure": {"cell": {"a": 11.209, "b": 3.265, "c": 5.852, "beta": 117.17}, "sites": [["Mn", "2a", 0, 0, 0], ["Mn", "4i", 0.2603, 0, 0.3063], ["P", "4i", 0.0895, 0, 0.4485], ["P", "4i", 0.3558, 0, 0.0202]], "relaxed_in": "r²SCAN", "starting_structure": "a guess, made by putting other elements into another crystal's structure, and relaxing or resizing it with learned potentials"}, "values": {"is_altermagnet": false, "largest_spin_moment_within_a_sphere_μB": 2.43}, "ground_state": {"method": "r²SCAN", "program": "dft", "energy_above_hull_meV_per_atom": 68, "magnetic_order": "antiferromagnetic"}, "notes_on_the_results": {"notes": ["In the calculated order, spins are parallel out to 2.64 Å, and opposed in all of the Mn2–Mn2 pairs at 2.89 Å and in none of the Mn1–Mn1 pairs at 3.27 Å. An element's sites are numbered as they come in the structure. The real crystal's pattern can be another.", "It isn't an altermagnet, since a translation takes one spin's atoms to the other's, which makes the two spins' bands the same at every k-point. None of the orders that were searched is one."]}}